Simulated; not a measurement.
{"material": "P2/c InNbO₄(010) on P-3m1 CaCd₂Sb₂(0001)", "family": "junctions of semiconductors and insulators", "design": {"substrate": "CaCd2Sb2", "film": "InNbO4", "fit": 1}, "method": "One abrupt interface between two stoichiometric slabs in vacuum, at 0 K, with the film strained to the substrate. Indices are on the axes of each space group's standard setting. Each crystal was relaxed beforehand in r²SCAN+rVV10 in VASP. The learned potential PET-MAD ranked its faces and endings, and with D3 chose the arrangement, and but for magnetic metals and some other magnets set the film's thinning and inner displacements and each slab's far face, which DFT holds as they are. r²SCAN+rVV10 in our DFT code (PAW, 480 eV, dipole correction) relaxed up to 6 Å on each side of the interface, and the same atoms of each slab alone, for up to three pairs of endings. The values are those of the pair with the highest work of separation less the cost of its two cuts, which is the potential's less what the bare slabs gain in DFT. Band edges are those of the unstrained bulk crystals in HSE06, plus any spin–orbit shift from r²SCAN in VASP, lined up by the atoms' potentials in each slab's middle, and followed to the interface along any field there.", "check_against_measurements": {"summary": "The valence offsets were compared with published measurements on 103 pairs, whatever face was measured, and the conduction offsets on 40, many of them derived from measured gaps. They were 0.91 and 0.93 eV off (root mean square). Half of the valence offsets were within 0.38 eV, but 19 missed by over 1 eV, and the worst by 3.9 eV. Sorted afterwards, those with a face that is said to be made neutral by a partly filled plane, or with a warning of a field, did no better than predicting no change, and those with a gap of over 6 eV were about 1.2 eV off. The work and the dipole are unchecked. About a fifth of the library was added after this comparison: most of its magnets, ordered alloys and semimetals, every crystal of over 24 atoms, and those with Pr, Nd or a noble gas.", "properties": {"valence offset": {"bar": "missed, with a mean error in a change of 0.92 eV, against a bar of 0.35 and 1.76 for predicting no change", "least_change_taken_as_resolved": "0.95 eV"}, "conduction offset": {"bar": "missed, with a mean error in a change of 0.70 eV, against a bar of 0.35 and 1.42 for predicting no change", "least_change_taken_as_resolved": "0.95 eV"}}}, "warnings": ["Nothing tests how far the two crystals would react in time, or whether this interface could be grown. Other faces, endings or oxygen contents can give very different values."], "caution": "Some of these results are doubtful; see the notes after them.", "substrate": {"formula": "CaCd2Sb2", "space_group": "P-3m1", "lattice_lengths_A": [4.666, 4.666, 7.579], "face": "(0001)", "cells_in_the_ending": 1, "outer_planes_before_relaxing": "Cd, Sb at 1.0 Å, Ca at 2.8 Å", "on_the_relaxed_bare_face": "each element's outermost atom lies at a depth of 0.0 Å for Cd, 0.5 Å for Sb and 2.5 Å for Ca", "hse06_gap_eV": 0.58, "r2scan_rvv10_gap_without_spin_orbit_coupling_eV": 0.54, "spin_orbit_coupling_included": true, "bare_ionisation_energy_eV": 4.0, "bare_electron_affinity_eV": 3.42}, "film": {"formula": "InNbO4", "space_group": "P2/c", "lattice_lengths_A": [4.849, 5.783, 5.146], "face": "(010)", "cells_in_the_ending": 1, "outer_planes_before_relaxing": "O₂, In at 0.4 Å, Nb at 1.2 Å, O₂ at 1.6 Å", "on_the_relaxed_bare_face": "each element's outermost atom lies at a depth of 0.0 Å for O, 0.5 Å for In and 1.1 Å for Nb", "note": "The lattice lengths are the unstrained crystal's, and the bare levels the strained film's.", "hse06_gap_eV": 4.87, "r2scan_rvv10_gap_without_spin_orbit_coupling_eV": 3.82, "spin_orbit_coupling_included": true, "bare_ionisation_energy_eV": 7.75, "bare_electron_affinity_eV": 2.89}, "fit": "3 cells of InNbO₄(010) on 4 of CaCd₂Sb₂(0001), with [100] along [11-20], in 75.4 Å² and 204 atoms; the film is strained by +4.8% and −3.9% in the plane and +0.3% along its normal", "values": {"valence_offset_eV": -3.25, "conduction_offset_eV": 1.04, "work_of_separation_J_per_m2": 0.83, "shortest_distance_across_A": 2.26, "interface_dipole_eV": 0.5, "alignment": "straddling (type I), with the lower conduction edge in CaCd₂Sb₂ and the higher valence edge in CaCd₂Sb₂"}, "standard_errors": {}, "definitions": {"valence_offset_eV": "The film's valence edge less the substrate's.", "conduction_offset_eV": "The film's conduction edge less the substrate's.", "work_of_separation_J_per_m2": "The energy to part the interface into two relaxed slabs, with the film still strained.", "shortest_distance_across_A": "The shortest distance between an atom of the substrate and one of the film.", "interface_dipole_eV": "How far joining raises the film's levels against the substrate's, from where a common vacuum level puts them."}, "search": ["the learned potential PET-MAD, with D3's dispersion, relaxed 32 placings, and has a work of separation of 0.81 J/m² for this one", "CaCd₂Sb₂ ends, before relaxing and in one cell of its face, in Cd, Sb at 1.0 Å, Ca at 2.8 Å", "InNbO₄ ends, before relaxing and in one cell of its face, in O₂, In at 0.4 Å, Nb at 1.2 Å, O₂ at 1.6 Å"], "other_endings": [], "bonding": "shortest distance across 2.26 Å (O–Cd, the film's atom first); contacts within 1.17 times their covalent radii and 0.7 Å of both atoms' shortest: O–Cd 5.3 per nm² at 2.26–2.43 Å, In–Sb 2.7 per nm² at 2.95–2.98 Å", "structure": {"cell_A": [[4.666, 0.0, 0.0], [0.0, 16.163, 0.0], [0.0, 0.0, 57.6]], "symbols": "Cd Sb Ca Sb Cd Cd Sb Ca Sb Cd Cd Sb Ca Sb Cd Cd Sb Ca Sb Cd Cd Sb Ca Sb Cd Cd Sb Ca Sb Cd Cd Sb Ca Sb Cd Cd Sb Ca Sb Cd Cd Sb Ca Sb Cd Cd Sb Ca Sb Cd Cd Sb Ca Sb Cd Cd Sb Ca Sb Cd O O In Nb O O O O Nb In O O O O In Nb O O O O Nb In O O O O In Nb O O O O Nb In O O O O In Nb O O O O Nb In O O O O In Nb O O O O Nb In O O O O In Nb O O O O Nb In O O O O In Nb O O O O Nb In O O O O In Nb O O O O Nb In O O O O In Nb O O O O Nb In O O O O In Nb O O O O Nb In O O O O In Nb O O O O Nb In O O O O In Nb O O O O Nb In O O", "substrate_atoms": 60, "positions_from_the_learned_potential_A": [[2.33, 1.35, 6.72], [4.66, 2.7, 7.27], [0.0, 0.0, 9.23], [2.33, 1.35, 11.0], [-0.0, 2.69, 12.02], [2.33, 1.35, 13.98], [-0.0, 2.69, 14.99], [0.0, 0.0, 16.79], [2.33, 1.35, 18.58], [-0.0, 2.69, 19.6], [2.33, 1.35, 21.56], [4.64, 2.74, 22.48], [4.65, 0.16, 24.12], [2.29, 1.46, 25.83], [4.61, 1.44, 27.36], [4.66, 5.39, 6.72], [2.33, 6.74, 7.27], [2.33, 4.04, 9.23], [-0.0, 5.39, 11.0], [2.33, 6.73, 12.02], [-0.0, 5.39, 13.98], [2.33, 6.73, 14.99], [2.33, 4.04, 16.79], [-0.0, 5.39, 18.58], [2.33, 6.73, 19.6], [-0.0, 5.39, 21.56], [2.34, 6.76, 22.59], [2.2, 4.11, 24.34], [4.47, 4.88, 26.43], [2.18, 6.52, 27.07], [2.33, 9.43, 6.72], [4.66, 10.78, 7.27], [0.0, 8.08, 9.23], [2.33, 9.43, 11.0], [-0.0, 10.78, 12.02], [2.33, 9.43, 13.98], [-0.0, 10.78, 14.99], [-0.0, 8.08, 16.79], [2.33, 9.43, 18.58], [-0.0, 10.78, 19.6], [2.33, 9.43, 21.56], [0.01, 10.76, 22.58], [0.05, 8.03, 24.54], [2.45, 9.35, 26.27], [0.16, 10.84, 26.96], [4.66, 13.47, 6.72], [2.33, 14.82, 7.27], [2.33, 12.12, 9.23], [4.67, 13.47, 11.0], [2.33, 14.82, 12.02], [4.67, 13.47, 13.98], [2.33, 14.82, 14.99], [2.33, 12.12, 16.79], [4.67, 13.47, 18.58], [2.33, 14.82, 19.6], [4.67, 13.47, 21.56], [2.33, 14.76, 22.57], [2.38, 11.9, 24.42], [0.01, 13.62, 26.53], [2.33, 14.88, 25.84], [0.93, 8.22, 50.88], [3.18, 10.26, 50.87], [4.39, 6.55, 50.37], [2.05, 9.24, 49.78], [1.03, 5.48, 49.26], [3.09, 7.63, 49.26], [3.09, 10.29, 48.08], [1.04, 8.21, 48.08], [2.06, 6.55, 47.65], [4.4, 9.25, 46.8], [3.27, 7.37, 46.48], [0.85, 5.73, 46.48], [0.86, 8.43, 45.07], [3.27, 10.06, 45.07], [4.39, 6.55, 44.79], [2.06, 9.25, 43.88], [1.05, 5.54, 43.5], [3.08, 7.56, 43.5], [3.08, 10.26, 42.27], [1.05, 8.24, 42.27], [2.06, 6.55, 41.9], [4.4, 9.25, 40.98], [3.27, 7.37, 40.7], [0.86, 5.74, 40.7], [0.86, 8.43, 39.27], [3.27, 10.06, 39.27], [4.39, 6.55, 38.99], [2.06, 9.25, 38.08], [1.05, 5.54, 37.7], [3.08, 7.56, 37.7], [3.08, 10.26, 36.47], [1.05, 8.24, 36.47], [2.06, 6.55, 36.09], [4.4, 9.25, 35.18], [3.27, 7.37, 34.9], [0.86, 5.74, 34.9], [0.87, 8.41, 33.54], [3.27, 10.1, 33.52], [4.43, 6.53, 33.22], [2.03, 9.29, 32.38], [1.15, 5.56, 31.93], [3.19, 7.66, 31.96], [3.0, 10.31, 30.74], [1.13, 8.23, 30.78], [2.24, 6.59, 30.39], [4.36, 9.2, 29.74], [3.33, 7.5, 29.14], [1.11, 5.86, 29.14], [0.93, 2.83, 50.88], [3.18, 4.88, 50.87], [4.39, 1.16, 50.37], [2.05, 3.85, 49.78], [1.03, 0.09, 49.26], [3.09, 2.24, 49.26], [3.09, 4.9, 48.08], [1.04, 2.82, 48.08], [2.06, 1.16, 47.65], [4.4, 3.86, 46.8], [3.27, 1.98, 46.48], [0.85, 0.35, 46.48], [0.86, 3.04, 45.07], [3.27, 4.67, 45.07], [4.39, 1.17, 44.79], [2.06, 3.86, 43.88], [1.05, 0.16, 43.5], [3.08, 2.18, 43.5], [3.08, 4.87, 42.27], [1.05, 2.85, 42.27], [2.06, 1.17, 41.9], [4.4, 3.86, 40.98], [3.27, 1.98, 40.7], [0.86, 0.35, 40.7], [0.86, 3.04, 39.27], [3.27, 4.67, 39.27], [4.39, 1.17, 38.99], [2.06, 3.86, 38.08], [1.05, 0.16, 37.7], [3.08, 2.18, 37.7], [3.08, 4.87, 36.47], [1.05, 2.85, 36.47], [2.06, 1.17, 36.09], [4.4, 3.86, 35.18], [3.27, 1.98, 34.9], [0.86, 0.35, 34.9], [0.86, 3.04, 33.43], [3.3, 4.64, 33.45], [4.4, 1.15, 33.2], [2.08, 3.84, 32.26], [1.07, 0.18, 31.87], [3.07, 2.14, 31.89], [3.24, 4.9, 30.69], [1.1, 2.94, 30.55], [2.11, 1.2, 30.24], [4.5, 4.06, 29.26], [3.3, 2.08, 29.1], [0.89, 0.33, 29.06], [0.93, 13.61, 50.88], [3.18, 15.65, 50.87], [4.39, 11.93, 50.37], [2.05, 14.63, 49.78], [1.03, 10.86, 49.26], [3.09, 13.01, 49.26], [3.09, 15.68, 48.08], [1.04, 13.6, 48.08], [2.06, 11.94, 47.65], [4.4, 14.63, 46.8], [3.27, 12.76, 46.48], [0.85, 11.12, 46.48], [0.86, 13.82, 45.07], [3.27, 15.45, 45.07], [4.39, 11.94, 44.79], [2.06, 14.63, 43.88], [1.05, 10.93, 43.5], [3.08, 12.95, 43.5], [3.08, 15.65, 42.27], [1.05, 13.63, 42.27], [2.06, 11.94, 41.9], [4.4, 14.63, 40.98], [3.27, 12.76, 40.7], [0.86, 11.12, 40.7], [0.86, 13.82, 39.27], [3.27, 15.45, 39.27], [4.39, 11.94, 38.99], [2.06, 14.63, 38.08], [1.05, 10.93, 37.7], [3.08, 12.95, 37.7], [3.08, 15.65, 36.47], [1.05, 13.63, 36.47], [2.06, 11.94, 36.09], [4.4, 14.63, 35.18], [3.27, 12.76, 34.9], [0.86, 11.12, 34.9], [0.83, 13.85, 33.44], [3.27, 15.43, 33.42], [4.36, 11.98, 33.21], [2.04, 14.65, 32.24], [0.95, 10.88, 31.95], [2.99, 12.93, 31.88], [3.07, 15.61, 30.54], [0.92, 13.6, 30.66], [1.96, 11.94, 30.27], [4.38, 14.56, 29.28], [3.04, 12.75, 29.08], [0.76, 10.92, 29.14]], "relaxed_positions_A": [[2.33, 1.35, 6.72], [4.66, 2.7, 7.27], [0.0, 0.0, 9.23], [2.33, 1.35, 11.0], [0.0, 2.69, 12.02], [2.33, 1.35, 13.98], [0.0, 2.69, 14.99], [0.0, 0.0, 16.79], [2.33, 1.35, 18.58], [0.0, 2.69, 19.6], [2.33, 1.35, 21.56], [4.64, 2.73, 22.48], [4.66, 0.16, 24.14], [2.29, 1.48, 25.85], [4.61, 1.42, 27.37], [4.66, 5.39, 6.72], [2.33, 6.74, 7.27], [2.33, 4.04, 9.23], [0.0, 5.39, 11.0], [2.33, 6.73, 12.02], [0.0, 5.39, 13.98], [2.33, 6.73, 14.99], [2.33, 4.04, 16.79], [0.0, 5.39, 18.58], [2.33, 6.73, 19.6], [0.0, 5.39, 21.56], [2.34, 6.76, 22.6], [2.21, 4.11, 24.34], [4.46, 4.93, 26.43], [2.17, 6.53, 27.1], [2.33, 9.43, 6.72], [4.66, 10.78, 7.27], [0.0, 8.08, 9.23], [2.33, 9.43, 11.0], [0.0, 10.78, 12.02], [2.33, 9.43, 13.98], [0.0, 10.78, 14.99], [0.0, 8.08, 16.79], [2.33, 9.43, 18.58], [0.0, 10.78, 19.6], [2.33, 9.43, 21.56], [0.02, 10.76, 22.6], [0.05, 7.99, 24.59], [2.48, 9.36, 26.38], [0.17, 10.87, 26.98], [4.66, 13.47, 6.72], [2.33, 14.82, 7.27], [2.33, 12.12, 9.23], [4.67, 13.47, 11.0], [2.33, 14.82, 12.02], [4.67, 13.47, 13.98], [2.33, 14.82, 14.99], [2.33, 12.12, 16.79], [4.67, 13.47, 18.58], [2.33, 14.82, 19.6], [4.67, 13.47, 21.56], [2.33, 14.76, 22.57], [2.39, 11.94, 24.44], [0.03, 13.62, 26.54], [2.35, 14.92, 25.93], [0.93, 8.22, 50.89], [3.18, 10.26, 50.89], [4.39, 6.54, 50.39], [2.05, 9.24, 49.8], [1.03, 5.48, 49.28], [3.09, 7.63, 49.28], [3.09, 10.29, 48.09], [1.04, 8.21, 48.09], [2.06, 6.55, 47.66], [4.4, 9.25, 46.81], [3.27, 7.37, 46.5], [0.85, 5.73, 46.49], [0.86, 8.43, 45.09], [3.27, 10.06, 45.09], [4.4, 6.55, 44.81], [2.06, 9.25, 43.89], [1.05, 5.54, 43.52], [3.08, 7.56, 43.52], [3.08, 10.26, 42.29], [1.05, 8.24, 42.29], [2.06, 6.55, 41.91], [4.4, 9.25, 41.0], [3.27, 7.37, 40.72], [0.86, 5.74, 40.71], [0.86, 8.43, 39.29], [3.27, 10.06, 39.29], [4.4, 6.55, 39.01], [2.06, 9.25, 38.09], [1.05, 5.54, 37.71], [3.08, 7.56, 37.72], [3.08, 10.26, 36.49], [1.05, 8.24, 36.49], [2.06, 6.55, 36.11], [4.4, 9.25, 35.2], [3.27, 7.37, 34.92], [0.86, 5.74, 34.91], [0.87, 8.41, 33.54], [3.27, 10.09, 33.53], [4.42, 6.53, 33.23], [2.04, 9.28, 32.36], [1.12, 5.55, 31.95], [3.16, 7.64, 31.98], [3.04, 10.29, 30.74], [1.1, 8.23, 30.77], [2.2, 6.58, 30.42], [4.35, 9.18, 29.63], [3.32, 7.44, 29.16], [1.09, 5.81, 29.16], [0.93, 2.83, 50.89], [3.18, 4.88, 50.89], [4.39, 1.16, 50.39], [2.05, 3.85, 49.8], [1.03, 0.09, 49.28], [3.09, 2.24, 49.28], [3.09, 4.9, 48.09], [1.04, 2.82, 48.09], [2.06, 1.16, 47.66], [4.4, 3.86, 46.81], [3.27, 1.98, 46.5], [0.85, 0.35, 46.49], [0.86, 3.04, 45.09], [3.27, 4.67, 45.09], [4.4, 1.16, 44.81], [2.06, 3.86, 43.89], [1.05, 0.15, 43.52], [3.08, 2.17, 43.52], [3.08, 4.87, 42.29], [1.05, 2.85, 42.29], [2.06, 1.16, 41.91], [4.4, 3.86, 41.0], [3.27, 1.98, 40.72], [0.86, 0.35, 40.71], [0.86, 3.04, 39.29], [3.27, 4.67, 39.29], [4.4, 1.16, 39.01], [2.06, 3.86, 38.09], [1.05, 0.15, 37.71], [3.08, 2.17, 37.72], [3.08, 4.87, 36.49], [1.05, 2.85, 36.49], [2.06, 1.16, 36.11], [4.4, 3.86, 35.2], [3.27, 1.98, 34.92], [0.86, 0.35, 34.91], [0.86, 3.04, 33.45], [3.29, 4.64, 33.47], [4.41, 1.15, 33.2], [2.09, 3.83, 32.26], [1.06, 0.17, 31.88], [3.07, 2.14, 31.91], [3.22, 4.88, 30.71], [1.08, 2.91, 30.57], [2.1, 1.18, 30.25], [4.47, 4.04, 29.27], [3.3, 2.07, 29.13], [0.9, 0.3, 29.08], [0.93, 13.6, 50.89], [3.18, 15.65, 50.89], [4.39, 11.93, 50.39], [2.05, 14.63, 49.8], [1.03, 10.86, 49.28], [3.09, 13.01, 49.28], [3.09, 15.68, 48.09], [1.04, 13.59, 48.09], [2.06, 11.94, 47.66], [4.4, 14.63, 46.81], [3.27, 12.76, 46.5], [0.85, 11.12, 46.49], [0.86, 13.82, 45.09], [3.27, 15.45, 45.09], [4.4, 11.94, 44.81], [2.06, 14.63, 43.89], [1.05, 10.93, 43.52], [3.08, 12.95, 43.52], [3.08, 15.64, 42.29], [1.05, 13.62, 42.29], [2.06, 11.94, 41.91], [4.4, 14.63, 41.0], [3.27, 12.76, 40.72], [0.86, 11.12, 40.71], [0.86, 13.82, 39.29], [3.27, 15.45, 39.29], [4.4, 11.94, 39.01], [2.06, 14.63, 38.09], [1.05, 10.93, 37.71], [3.08, 12.95, 37.72], [3.08, 15.64, 36.49], [1.05, 13.62, 36.49], [2.06, 11.94, 36.11], [4.4, 14.63, 35.2], [3.27, 12.76, 34.92], [0.86, 11.12, 34.91], [0.85, 13.84, 33.47], [3.27, 15.44, 33.45], [4.36, 11.97, 33.21], [2.05, 14.64, 32.25], [0.99, 10.89, 31.97], [3.01, 12.94, 31.9], [3.08, 15.61, 30.57], [0.94, 13.59, 30.7], [1.98, 11.92, 30.29], [4.39, 14.55, 29.32], [3.06, 12.77, 29.11], [0.78, 10.94, 29.16]], "largest_force_eV_per_A": 0.018}, "notes_on_the_results": {"warnings": ["The joined cell has rearranged, moving an atom of Cd in CaCd₂Sb₂ by 1.3 Å, and another search could end elsewhere."]}, "run_times": ["structure search with the learned potential PET-MAD and D3 (204 atoms): 347 s on 16 vCPUs (Intel Xeon).", "r²SCAN+rVV10 potentials and edges of a bulk crystal in our DFT code, 2 runs (5 to 12 atoms): 4 to 7 s each on 16 vCPUs (AMD EPYC).", "HSE06 band edges of a bulk crystal in our DFT code, 2 runs (5 to 12 atoms): 7 to 10 s each on 16 vCPUs (AMD EPYC).", "r²SCAN+rVV10 relaxation of a slab in our DFT code, 3 runs (60 to 204 atoms): 131 to 1,170 s each on 16 vCPUs (AMD EPYC, Intel Xeon).", "r²SCAN+rVV10 single point of a slab in our DFT code (204 atoms): 461 s on 60 vCPUs (Intel Xeon).", "r²SCAN+rVV10 single point of a slab in our DFT code, 2 runs (60 to 144 atoms): 100 to 104 s each on 16 vCPUs (AMD EPYC)."]}